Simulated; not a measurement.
{"series": "Sn clusters on bare GaAs(110)", "what_changes": "the number of atoms", "about": "These values are gathered from the members' own records, and the series may have further members that aren't given here. A pair of members is compared in the methods that have both. The methods disagree on it if two put it in opposite orders, each by more than any stated margin, and it's otherwise too close to tell if one is within that margin. Signs are counted likewise. A percentage is null where the mean size is within the margin. Agreement between methods doesn't show that they're right.", "quantities": [{"quantity": "heaped less flat, for the whole cluster (positive if flat is lower), in eV", "methods_and_checks": ["Slab DFT in our DFT code, on the lowest flat and heaped clusters that a search with learned potentials and DFT found. Each semilocal method relaxed those, and any hybrid's or VASP's values are single points. A positive binding is a gain. One that breaks or much stretches a bond of the slab counts as reacted, and is used only where no other was found, or where most clusters react. A cluster is heaped if an atom sits on top of others, or stands over 1.2 Å above one and clearly further from the slab, so an upright one counts. Any other is called flat, and can be tilted, puckered or even three-dimensional. Either may be a saddle. This method missed our own marks against measurements. In r²SCAN+rVV10, dimers' binding on metals had a median error of 47% (0.09 eV; always guessing the measured median gives 34%), too strong in 6 of 14, with the right sign in 10 of 11 changes over 0.1 eV. Lone atoms' binding, nearly all on metals, had a median error of 26% (0.53 eV; always guessing the measured median gives 15%), too strong in 21 of 26, with the right sign in 48 of 62 changes over 0.1 eV. Whether the flat cluster of six is the lower gave the observed wetting in 50 of 59 pairs, and wrongly said 'wets' in 9 and 'does not wet' in 0, while guessing that metals alone are wetted gets 50. No nitride, silica or passivated face was among these. The search can miss a form's lowest cluster, and the slab, its mesh or a sheet's cell can be too small. A search of twice the effort from another seed, on 25 random pairs whose surface mostly stays intact, ended over 0.1 eV lower for 8 of 129 structures and as much higher for 1 (by at most 1.2 eV, or 11% of that one's binding against free atoms). It found 6 forms that the first hadn't, and missed 3. With a denser mesh (and a metal one layer thicker) or a wider sheet, the binding per atom of 12 clusters of four against free atoms moved by at most 0.09 eV (2%). Heaped less flat moved by at most 0.11 eV (10% of its mean size), but for one case whose new search missed the lowest heap, by 2.0 eV."], "members": [{"member": "2 atoms", "note": "Its own record lists doubts.", "r²SCAN+rVV10": 1.36, "PBEsol": 1.46, "rev-vdW-DF2": 1.41, "HSE06+D3(BJ)": 1.55}, {"member": "3 atoms", "note": "Its flat form's atoms differ in height by 1.2 Å, so that form isn't a level layer. Its own record lists doubts.", "r²SCAN+rVV10": 0.95, "PBEsol": 0.85, "rev-vdW-DF2": 0.83}, {"member": "4 atoms", "note": "Its flat form's atoms differ in height by 0.9 Å, so that form isn't a level layer. Its own record lists doubts.", "r²SCAN+rVV10": 0.1, "PBEsol": 0.04, "rev-vdW-DF2": 0.01, "HSE06+D3(BJ)": 0.22, "r²SCAN+rVV10 in VASP": 0.1}, {"member": "5 atoms", "note": "Its flat form's atoms differ in height by 1.2 Å, so that form isn't a level layer. Its own record lists doubts.", "r²SCAN+rVV10": 0.24, "PBEsol": 0.18, "rev-vdW-DF2": 0.25}, {"member": "6 atoms", "note": "Its flat form's atoms differ in height by 1.3 Å, so that form isn't a level layer. Its own record lists doubts.", "r²SCAN+rVV10": 0.21, "PBEsol": 0.28, "rev-vdW-DF2": 0.37, "HSE06+D3(BJ)": 0.39}], "agreement": {"margin": 0.05, "all methods": {"on_each_member's_sign": {"agree": 4, "disagree": 0, "too_close_to_tell": 1}, "on_each_pair's_order": {"agree": 9, "disagree": 0, "too_close_to_tell": 1}}, "PBEsol against r²SCAN+rVV10": {"on_each_member's_sign": {"agree": 4, "disagree": 0, "too_close_to_tell": 1}, "on_each_pair's_order": {"agree": 9, "disagree": 0, "too_close_to_tell": 1}, "mean_difference": -0.01, "mean_absolute_difference_as_percent_of_the_mean_size": 13.6, "mean_absolute_difference_in_changes_between_members_as_percent_of_their_mean_size": 16.3}, "rev-vdW-DF2 against r²SCAN+rVV10": {"on_each_member's_sign": {"agree": 4, "disagree": 0, "too_close_to_tell": 1}, "on_each_pair's_order": {"agree": 9, "disagree": 0, "too_close_to_tell": 1}, "mean_difference": 0.002, "mean_absolute_difference_as_percent_of_the_mean_size": 15.0, "mean_absolute_difference_in_changes_between_members_as_percent_of_their_mean_size": 21.5}, "HSE06+D3(BJ) against r²SCAN+rVV10": {"on_each_member's_sign": {"agree": 3, "disagree": 0}, "on_each_pair's_order": {"agree": 3, "disagree": 0}, "mean_difference": 0.163, "mean_absolute_difference_as_percent_of_the_mean_size": 29.3, "mean_absolute_difference_in_changes_between_members_as_percent_of_their_mean_size": 5.6}}}, {"quantity": "binding of the last atom, against a lone adatom, in eV", "methods_and_checks": ["Slab DFT in our DFT code, on the lowest flat and heaped clusters that a search with learned potentials and DFT found. Each semilocal method relaxed those, and any hybrid's or VASP's values are single points. A positive binding is a gain. One that breaks or much stretches a bond of the slab counts as reacted, and is used only where no other was found, or where most clusters react. A cluster is heaped if an atom sits on top of others, or stands over 1.2 Å above one and clearly further from the slab, so an upright one counts. Any other is called flat, and can be tilted, puckered or even three-dimensional. Either may be a saddle. This method missed our own marks against measurements. In r²SCAN+rVV10, dimers' binding on metals had a median error of 47% (0.09 eV; always guessing the measured median gives 34%), too strong in 6 of 14, with the right sign in 10 of 11 changes over 0.1 eV. Lone atoms' binding, nearly all on metals, had a median error of 26% (0.53 eV; always guessing the measured median gives 15%), too strong in 21 of 26, with the right sign in 48 of 62 changes over 0.1 eV. Whether the flat cluster of six is the lower gave the observed wetting in 50 of 59 pairs, and wrongly said 'wets' in 9 and 'does not wet' in 0, while guessing that metals alone are wetted gets 50. No nitride, silica or passivated face was among these. The search can miss a form's lowest cluster, and the slab, its mesh or a sheet's cell can be too small. A search of twice the effort from another seed, on 25 random pairs whose surface mostly stays intact, ended over 0.1 eV lower for 8 of 129 structures and as much higher for 1 (by at most 1.2 eV, or 11% of that one's binding against free atoms). It found 6 forms that the first hadn't, and missed 3. With a denser mesh (and a metal one layer thicker) or a wider sheet, the binding per atom of 12 clusters of four against free atoms moved by at most 0.09 eV (2%). Heaped less flat moved by at most 0.11 eV (10% of its mean size), but for one case whose new search missed the lowest heap, by 2.0 eV."], "members": [{"member": "2 atoms", "note": "Its own record lists doubts.", "r²SCAN+rVV10": 0.42, "PBEsol": 0.32, "rev-vdW-DF2": 0.37, "HSE06+D3(BJ)": 0.57}, {"member": "3 atoms", "note": "Its flat form's atoms differ in height by 1.2 Å, so that form isn't a level layer. Its own record lists doubts.", "r²SCAN+rVV10": 0.45, "PBEsol": 0.38, "rev-vdW-DF2": 0.34}, {"member": "4 atoms", "note": "Its flat form's atoms differ in height by 0.9 Å, so that form isn't a level layer. Its own record lists doubts.", "r²SCAN+rVV10": 0.7, "PBEsol": 0.62, "rev-vdW-DF2": 0.56}, {"member": "5 atoms", "note": "Its flat form's atoms differ in height by 1.2 Å, so that form isn't a level layer. Its own record lists doubts.", "r²SCAN+rVV10": 0.75, "PBEsol": 0.69, "rev-vdW-DF2": 0.75}, {"member": "6 atoms", "note": "Its flat form's atoms differ in height by 1.3 Å, so that form isn't a level layer. Its own record lists doubts.", "r²SCAN+rVV10": 0.86, "PBEsol": 0.68, "rev-vdW-DF2": 0.63}], "agreement": {"margin": 0.05, "all methods": {"on_each_member's_sign": {"agree": 5, "disagree": 0}, "on_each_pair's_order": {"agree": 7, "disagree": 1, "too_close_to_tell": 2}}, "PBEsol against r²SCAN+rVV10": {"on_each_member's_sign": {"agree": 5, "disagree": 0}, "on_each_pair's_order": {"agree": 7, "disagree": 0, "too_close_to_tell": 3}, "mean_difference": -0.098, "mean_absolute_difference_as_percent_of_the_mean_size": 15.4, "mean_absolute_difference_in_changes_between_members_as_percent_of_their_mean_size": 22.9}, "rev-vdW-DF2 against r²SCAN+rVV10": {"on_each_member's_sign": {"agree": 5, "disagree": 0}, "on_each_pair's_order": {"agree": 7, "disagree": 1, "too_close_to_tell": 2}, "mean_difference": -0.106, "mean_absolute_difference_as_percent_of_the_mean_size": 16.7, "mean_absolute_difference_in_changes_between_members_as_percent_of_their_mean_size": 46.6}}}]}